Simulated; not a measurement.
{"formula": "AlBr3·6H2O", "space_group": "R-3c", "property": "orbital make-up of the electronic states", "method": {"name": "r²SCAN+rVV10, with Löwdin's projections of the states", "program": "our DFT code", "known_error": "In our tests on 61 crystals, our DFT code and VASP agreed within 0.05 eV on a centre and 1 point on a share nine times in ten, but another choice of orbitals often changes a share by 10 to 60% of itself, and typically moves a centre by 0.1 eV, or by 0.3 for an early metal's d and 0.7 for a metal's p."}, "notes": ["Our DFT code projects the states on free atoms' orbitals, made orthogonal by Löwdin's method, and our own script averages over energy, so counts and shares are approximate.", "A shell's centre is the mean energy of the middle 80% of its filled states, over all its element's atoms, and its marks are the means around their 10% and 90% points. Its count includes its share of the bonds, so a formally empty shell has one too.", "What a shell has below the lowest energy that is counted, as in the 2s bands of N, O and F, is left out, so its count can be short.", "Energies are from the valence-band top, and states are counted down to −12 eV. A shell may have gaps between its marks, so its centre is a mean and needn't be a level. Weight in a distant band can pull a mark far out, and the centre too.", "The shares of the highest filled and the lowest empty state are means over any states that are degenerate with them. Those within 0.3 eV can differ, since a flatter band nearby can outweigh that state.", "These states are calculated without spin–orbit coupling, which would split Br 4p.", "The remaining notes are on the crystal's structure and ground state.", "In a crystal of molecules, the gap in r²SCAN+rVV10 was typically 35 to 45% narrower than by G₀W₀ in our tests."], "caution": "Some of these results are doubtful; see the notes after them.", "values": {"filled_shells": {"Al 3p": {"electrons_per_atom": 0.7, "centre_eV": -6.52, "lower_mark_eV": -8.6, "upper_mark_eV": -2.9}, "O 2p": {"electrons_per_atom": 5.0, "centre_eV": -5.72, "lower_mark_eV": -8.8, "upper_mark_eV": -2.7}, "H 1s": {"electrons_per_atom": 0.4, "centre_eV": -7.97, "lower_mark_eV": -8.9, "upper_mark_eV": -3.3}, "Br 4p": {"electrons_per_atom": 5.6, "centre_eV": -0.94, "lower_mark_eV": -1.6, "upper_mark_eV": -0.3}}, "shares_within_0.3_eV_of_the_valence_band_top_percent": {"Br 4p": 96, "O 2p": 3, "H 1s": 1, "the rest": 1}, "shares_within_0.3_eV_of_the_conduction_band_bottom_percent": {"H 1s": 56, "O 2p": 2, "Al 3p": 1, "Br 4p": 1, "the rest": 41}, "shares_of_the_highest_filled_state_percent": {"Br 4p": 97, "O 2p": 2, "H 1s": 1}, "shares_of_the_lowest_empty_state_percent": {"H 1s": 58, "O 2p": 1, "the rest": 41}}, "structure": {"cell": {"a": 12.336, "c": 11.718}, "sites": [["Al", "6b", 0, 0, 0], ["O", "36f", 0.0325, 0.1369, 0.0934], ["H", "36f", 0.0055, 0.1962, 0.4123], ["H", "36f", 0.0717, 0.1791, 0.6429], ["Br", "18e", 0.728, 0, 0.25]], "relaxed_in": "r²SCAN+rVV10", "starting_structure": "a guess, made by putting other elements into another crystal's structure, and relaxing or resizing it with learned potentials"}, "ground_state": {"method": "r²SCAN+rVV10", "program": "our DFT code", "energy_above_hull_meV_per_atom": 0, "magnetic_order": "none"}, "notes_on_the_results": {"notes": ["The rest of the states lies in shells that aren't named, such as most elements' outer s, or in no orbital, as between the atoms. At the conduction-band bottom it is so large that the named shells are a poor description."]}, "run_times": {"this_property": ["Our DFT code, r²SCAN+rVV10 single point with density of states (44 atoms, 4×4×4 k-mesh, 7×7×7 k-mesh for the density of states): 35 s on 16 vCPUs (Intel Xeon)."]}}